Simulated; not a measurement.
{"material": "P6₃/mmc Ti(0001) on Fm-3m ZrO₂(110)", "family": "metals on semiconductors and insulators", "design": {"substrate": "ZrO2 Fm-3m", "film": "Ti", "fit": 1}, "method": "One abrupt interface between two stoichiometric slabs in vacuum, at 0 K, with the film strained to the substrate. Indices are on the axes of each space group's standard setting. Each crystal was relaxed beforehand in r²SCAN+rVV10 in VASP. The learned potential PET-MAD ranked its faces and endings, and with D3 chose the arrangement, and but for magnetic metals and some other magnets set the film's thinning and inner displacements and each slab's far face, which DFT holds as they are. r²SCAN+rVV10 in our DFT code (PAW, 480 eV, dipole correction) relaxed up to 6 Å on each side of the interface, and the same atoms of each slab alone, for up to three pairs of endings. The values are those of the pair with the highest work of separation less the cost of its two cuts, which is the potential's less what the bare slabs gain in DFT. Band edges are those of the unstrained bulk crystals in HSE06, plus any spin–orbit shift from r²SCAN in VASP, lined up by the atoms' potentials in each slab's middle, and followed to the interface along any field there.", "check_against_measurements": {"summary": "The barriers were compared with published measurements on 249 pairs, whatever face was measured and with a pair's two barriers related by its measured gap, and were 0.45 eV off for electrons and 0.53 for holes (root mean square), with the largest misses on wide gaps. Their differences between two substrates under one metal beat predicting none, though for electrons only narrowly without the gaps of over 5 eV, but those between two metals on one substrate didn't: they were 0.44 eV off against 0.38, though 70% of those measured at 0.2 eV or more had the right sign. The works were compared with those of 62 pairs, mostly from liquid drops on ceramics or glass and then raised by 28% (the median by which the solid metals' calculated surface energies exceed their liquids' measured surface tensions), and were 0.76 J/m² too high on average, most of all on nitrides, SiC and diamond, and their differences were worse than predicting none (1.04 against 0.54 J/m²). The dipole is unchecked. Where two metals' barriers were calculated to differ by 0.65 eV or more, the measured difference was typically a third of that, so a ranking of metals is the calculation's, and may not hold in real contacts. The 25 electron barriers that were calculated at 0.6 eV or less, with 1.5 eV or more for holes, were 0.5 eV too low on average. About a fifth of the library was added after this comparison: most of its magnets, ordered alloys and semimetals, every crystal of over 24 atoms, and those with Pr, Nd or a noble gas. Eleven electron barriers with those metals, seven of them Cr's, were then 0.77 eV off, or 0.43 without Cr on BN, which was 2.2 eV too low. Three more were stopped unfinished.", "properties": {"electron barrier": {"bar": "missed, with an error in a change of substrate of 0.63 eV, against a bar of 0.40 and 1.31 for predicting no change", "least_change_taken_as_resolved": "0.65 eV"}, "hole barrier": {"bar": "missed, with an error in a change of substrate of 0.80 eV, against a bar of 0.40 and 1.71 for predicting no change", "least_change_taken_as_resolved": "0.8 eV"}}, "failed": {"a barrier's change between two metals on one substrate": "an error of 0.44 eV, against a bar of 0.40 and 0.38 for predicting no change", "work of separation": "an error in a change of 1.04 J/m², against a bar of 0.45 and 0.54 for predicting no change"}}, "known_limit": "Against measurements of liquid metals on crystals with a gap, this method's works of separation did worse than predicting no change. They are those of ideal, clean faces, and can be many times the measured ones, above all on diamond, SiC and nitrides. Our DFT code often warns that a k-mesh, which is shifted off Γ, lacks the crystal's symmetry. For 107 bulk crystals with that warning, the HSE06 gaps were within 0.1 eV of VASP's. Its effect on the slabs is untested.", "warnings": ["Nothing tests how far the two crystals would react in time, or whether this interface could be grown. Other faces, endings or oxygen contents can give very different values."], "caution": "Some of these results are doubtful; see the notes after them.", "substrate": {"formula": "ZrO2", "space_group": "Fm-3m", "lattice_lengths_A": [5.081, 5.081, 5.081], "face": "(110)", "cells_in_the_ending": 1, "outer_planes_before_relaxing": "ZrO₂, ZrO₂ at 1.8 Å", "on_the_relaxed_bare_face": "each element's outermost atom lies at a depth of 0.0 Å for O and 0.3 Å for Zr", "hse06_gap_eV": 5.0, "r2scan_rvv10_gap_without_spin_orbit_coupling_eV": 3.89, "spin_orbit_coupling_included": true, "bare_ionisation_energy_eV": 6.54, "bare_electron_affinity_eV": 1.55}, "film": {"formula": "Ti", "space_group": "P6_3/mmc", "lattice_lengths_A": [2.93, 2.93, 4.638], "face": "(0001)", "cells_in_the_ending": 1, "outer_planes_before_relaxing": "Ti, Ti at 2.3 Å", "note": "The lattice lengths are the unstrained crystal's, and the bare levels the strained film's.", "bare_work_function_eV": 4.74}, "fit": "10 cells of Ti(0001) on 4 of ZrO₂(110), with [1-100] along [001], in 73.0 Å² and 182 atoms; the film is strained by +0.1% and −1.9% in the plane and +0.6% along its normal", "values": {"electron_barrier_eV": 0.46, "hole_barrier_eV": 4.54, "work_of_separation_J_per_m2": 2.9, "shortest_distance_across_A": 1.98, "interface_dipole_eV": 2.74}, "standard_errors": {"electron_barrier_eV": 0.2, "hole_barrier_eV": 0.2, "interface_dipole_eV": 0.2}, "definitions": {"electron_barrier_eV": "The substrate's conduction edge less the Fermi level.", "hole_barrier_eV": "The Fermi level less the substrate's valence edge.", "work_of_separation_J_per_m2": "The energy to part the interface into two relaxed slabs, with the film still strained.", "shortest_distance_across_A": "The shortest distance between an atom of the substrate and one of the film.", "interface_dipole_eV": "How far joining raises the film's levels against the substrate's, from where a common vacuum level puts them.", "standard_errors": "Rough allowances for tied endings, a field in a slab, charge in r²SCAN's bands or a semimetal's gap on the k-mesh. They aren't statistical, and leave out the method's own error."}, "search": ["the learned potential PET-MAD, with D3's dispersion, relaxed 32 placings, and has a work of separation of 3.44 J/m² for this one", "ZrO₂ ends, before relaxing and in one cell of its face, in ZrO₂, ZrO₂ at 1.8 Å", "Ti ends, before relaxing and in one cell of its face, in Ti, Ti at 2.3 Å"], "other_endings": [], "bonding": "shortest distance across 1.98 Å (Ti–O, the film's atom first); contacts within 1.17 times their covalent radii and 0.7 Å of both atoms' shortest: Ti–O 21.9 per nm² at 1.98–2.46 Å, Ti–Zr 4.1 per nm² at 2.72–2.76 Å", "structure": {"cell_A": [[0.0, 5.081, 0.0], [-14.37, 0.0, 0.0], [0.0, 0.0, 43.2]], "symbols": "Zr O O Zr O O Zr O O Zr O O Zr O O Zr O O Zr O O Zr O O Zr O O Zr O O Zr O O Zr O O Zr O O Zr O O Zr O O Zr O O Zr O O Zr O O Zr O O Zr O O Zr O O Zr O O Zr O O Zr O O Zr O O Zr O O Zr O O Zr O O Zr O O Zr O O Zr O O Zr O O Zr O O Zr O O Zr O O Zr O O Zr O O Zr O O Zr O O Zr O O Zr O O Zr O O Zr O O Zr O O Ti Ti Ti Ti Ti Ti Ti Ti Ti Ti Ti Ti Ti Ti Ti Ti Ti Ti Ti Ti Ti Ti Ti Ti Ti Ti Ti Ti Ti Ti Ti Ti Ti Ti Ti Ti Ti Ti Ti Ti Ti Ti Ti Ti Ti Ti Ti Ti Ti Ti", "substrate_atoms": 132, "positions_from_the_learned_potential_A": [[-10.78, 5.08, 7.13], [-8.98, 1.23, 6.86], [-8.98, 3.86, 6.86], [-8.98, 2.54, 8.52], [-10.78, 3.8, 8.7], [-10.78, 1.27, 8.7], [-10.78, 0.0, 10.57], [-8.98, 1.27, 10.49], [-8.98, 3.82, 10.49], [-8.98, 2.54, 12.28], [-10.78, 3.81, 12.28], [-10.78, 1.27, 12.28], [-10.78, 0.0, 14.08], [-8.98, 1.27, 14.08], [-8.98, 3.81, 14.08], [-8.98, 2.54, 15.88], [-10.78, 3.81, 15.88], [-10.78, 1.27, 15.88], [-10.78, 0.0, 17.67], [-8.98, 1.27, 17.67], [-8.98, 3.81, 17.67], [-8.98, 2.54, 19.47], [-10.78, 3.81, 19.47], [-10.78, 1.27, 19.47], [-10.74, 5.06, 21.2], [-9.03, 1.3, 21.25], [-8.93, 3.81, 21.33], [-8.96, 2.44, 23.08], [-10.76, 3.69, 22.96], [-10.92, 1.2, 23.23], [-10.91, 4.78, 24.74], [-9.91, 1.14, 25.87], [-9.09, 3.63, 25.09], [-7.18, 5.08, 7.13], [-5.39, 1.23, 6.86], [-5.39, 3.86, 6.86], [-5.39, 2.54, 8.52], [-7.18, 3.8, 8.7], [-7.18, 1.27, 8.7], [-7.19, 0.0, 10.57], [-5.39, 1.27, 10.49], [-5.39, 3.82, 10.49], [-5.39, 2.54, 12.28], [-7.19, 3.81, 12.28], [-7.19, 1.27, 12.28], [-7.19, 0.0, 14.08], [-5.39, 1.27, 14.08], [-5.39, 3.81, 14.08], [-5.39, 2.54, 15.88], [-7.19, 3.81, 15.88], [-7.19, 1.27, 15.88], [-7.19, 0.0, 17.67], [-5.39, 1.27, 17.67], [-5.39, 3.81, 17.67], [-5.39, 2.54, 19.47], [-7.19, 3.81, 19.47], [-7.19, 1.27, 19.47], [-7.22, 5.03, 21.27], [-5.4, 1.25, 21.49], [-5.39, 3.83, 21.24], [-5.16, 2.53, 23.13], [-7.05, 3.34, 23.14], [-7.92, 0.71, 23.37], [-7.03, 4.65, 24.99], [-5.48, 1.02, 24.54], [-5.05, 3.59, 25.22], [-3.59, 5.08, 7.13], [-1.8, 1.23, 6.86], [-1.8, 3.86, 6.86], [-1.79, 2.54, 8.52], [-3.59, 3.8, 8.7], [-3.59, 1.27, 8.7], [-3.59, 0.0, 10.57], [-1.8, 1.27, 10.49], [-1.8, 3.82, 10.49], [-1.8, 2.54, 12.28], [-3.59, 3.81, 12.28], [-3.59, 1.27, 12.28], [-3.59, 0.0, 14.08], [-1.8, 1.27, 14.08], [-1.8, 3.81, 14.08], [-1.8, 2.54, 15.88], [-3.59, 3.81, 15.88], [-3.59, 1.27, 15.88], [-3.59, 0.0, 17.67], [-1.8, 1.27, 17.67], [-1.8, 3.81, 17.67], [-1.8, 2.54, 19.47], [-3.59, 3.81, 19.47], [-3.59, 1.27, 19.47], [-3.62, 5.05, 21.18], [-1.73, 1.27, 21.27], [-1.81, 3.82, 21.24], [-1.71, 2.65, 22.96], [-3.59, 3.85, 22.99], [-3.26, 1.33, 23.27], [-3.47, 5.03, 24.84], [-1.54, 0.92, 25.87], [-1.73, 3.67, 24.85], [-14.37, 5.08, 7.13], [-12.57, 1.23, 6.86], [-12.57, 3.86, 6.86], [-12.57, 2.54, 8.52], [-14.37, 3.8, 8.7], [-14.37, 1.27, 8.7], [-0.0, 0.0, 10.57], [-12.57, 1.27, 10.49], [-12.57, 3.82, 10.49], [-12.57, 2.54, 12.28], [0.0, 3.81, 12.28], [0.0, 1.27, 12.28], [0.0, 0.0, 14.08], [-12.57, 1.27, 14.08], [-12.57, 3.81, 14.08], [-12.57, 2.54, 15.88], [0.0, 3.81, 15.88], [0.0, 1.27, 15.88], [0.0, 0.0, 17.67], [-12.57, 1.27, 17.67], [-12.57, 3.81, 17.67], [-12.57, 2.54, 19.47], [0.0, 3.81, 19.47], [0.0, 1.27, 19.47], [-0.0, 5.08, 21.13], [-12.61, 1.23, 21.29], [-12.55, 3.78, 21.23], [-12.58, 2.57, 22.94], [-14.32, 3.89, 22.91], [-14.37, 1.4, 23.35], [-14.35, 4.89, 24.76], [-12.78, 0.89, 25.84], [-12.63, 3.57, 24.86], [-1.36, 4.35, 36.34], [-14.29, 0.15, 34.16], [-1.36, 4.34, 31.78], [-14.3, 0.09, 29.36], [-1.54, 4.27, 27.13], [-4.24, 4.35, 36.34], [-2.79, 0.15, 34.16], [-4.23, 4.34, 31.78], [-2.75, 0.06, 29.5], [-4.48, 4.4, 27.32], [-2.8, 1.81, 36.34], [-1.36, 2.69, 34.16], [-2.79, 1.8, 31.78], [-1.35, 2.62, 29.38], [-2.87, 1.65, 27.24], [-7.11, 4.35, 36.34], [-5.67, 0.15, 34.16], [-7.1, 4.34, 31.78], [-5.52, 0.26, 29.66], [-7.07, 4.96, 27.74], [-5.68, 1.81, 36.34], [-4.23, 2.69, 34.16], [-5.67, 1.8, 31.78], [-4.3, 2.71, 29.39], [-5.62, 1.93, 26.37], [-9.99, 4.35, 36.34], [-8.54, 0.15, 34.16], [-9.98, 4.34, 31.78], [-8.66, 0.3, 29.63], [-9.65, 4.62, 27.18], [-8.55, 1.81, 36.34], [-7.1, 2.69, 34.16], [-8.54, 1.8, 31.78], [-7.08, 2.63, 29.3], [-8.44, 2.21, 26.66], [-12.86, 4.35, 36.34], [-11.41, 0.15, 34.16], [-12.85, 4.34, 31.78], [-11.42, 0.14, 29.41], [-12.76, 4.3, 27.15], [-11.42, 1.81, 36.34], [-9.98, 2.69, 34.16], [-11.41, 1.8, 31.78], [-9.92, 2.77, 29.28], [-11.39, 1.79, 27.07], [-14.3, 1.81, 36.34], [-12.85, 2.69, 34.16], [-14.29, 1.8, 31.78], [-12.85, 2.63, 29.37], [-14.31, 1.71, 27.08]], "relaxed_positions_A": [[-10.78, 5.08, 7.13], [-8.98, 1.23, 6.86], [-8.98, 3.86, 6.86], [-8.98, 2.54, 8.52], [-10.78, 3.8, 8.7], [-10.78, 1.27, 8.7], [-10.78, 0.0, 10.57], [-8.98, 1.27, 10.49], [-8.98, 3.82, 10.49], [-8.98, 2.54, 12.28], [-10.78, 3.81, 12.28], [-10.78, 1.27, 12.28], [-10.78, 0.0, 14.08], [-8.98, 1.27, 14.08], [-8.98, 3.81, 14.08], [-8.98, 2.54, 15.88], [-10.78, 3.81, 15.88], [-10.78, 1.27, 15.88], [-10.78, 0.0, 17.67], [-8.98, 1.27, 17.67], [-8.98, 3.81, 17.67], [-8.98, 2.54, 19.47], [-10.78, 3.81, 19.47], [-10.78, 1.27, 19.47], [-10.7, 5.07, 21.26], [-9.05, 1.36, 21.26], [-8.95, 3.86, 21.3], [-8.92, 2.43, 23.19], [-10.77, 3.65, 22.94], [-10.92, 1.14, 23.21], [-10.97, 4.74, 24.74], [-9.94, 1.09, 25.85], [-9.16, 3.63, 25.09], [-7.18, 5.08, 7.13], [-5.39, 1.23, 6.86], [-5.39, 3.86, 6.86], [-5.39, 2.54, 8.52], [-7.18, 3.8, 8.7], [-7.18, 1.27, 8.7], [-7.19, 0.0, 10.57], [-5.39, 1.27, 10.49], [-5.39, 3.82, 10.49], [-5.39, 2.54, 12.28], [-7.19, 3.81, 12.28], [-7.19, 1.27, 12.28], [-7.19, 0.0, 14.08], [-5.39, 1.27, 14.08], [-5.39, 3.81, 14.08], [-5.39, 2.54, 15.88], [-7.19, 3.81, 15.88], [-7.19, 1.27, 15.88], [-7.19, 0.0, 17.67], [-5.39, 1.27, 17.67], [-5.39, 3.81, 17.67], [-5.39, 2.54, 19.47], [-7.19, 3.81, 19.47], [-7.19, 1.27, 19.47], [-7.21, 5.02, 21.36], [-5.39, 1.33, 21.47], [-5.39, 3.92, 21.18], [-5.23, 2.45, 23.26], [-7.06, 3.38, 23.02], [-7.84, 0.69, 23.29], [-7.04, 4.55, 25.03], [-5.4, 0.85, 24.51], [-4.98, 3.45, 25.25], [-3.59, 5.08, 7.13], [-1.8, 1.23, 6.86], [-1.8, 3.86, 6.86], [-1.79, 2.54, 8.52], [-3.59, 3.8, 8.7], [-3.59, 1.27, 8.7], [-3.59, 0.0, 10.57], [-1.8, 1.27, 10.49], [-1.8, 3.82, 10.49], [-1.8, 2.54, 12.28], [-3.59, 3.81, 12.28], [-3.59, 1.27, 12.28], [-3.59, 0.0, 14.08], [-1.8, 1.27, 14.08], [-1.8, 3.81, 14.08], [-1.8, 2.54, 15.88], [-3.59, 3.81, 15.88], [-3.59, 1.27, 15.88], [-3.59, 0.0, 17.67], [-1.8, 1.27, 17.67], [-1.8, 3.81, 17.67], [-1.8, 2.54, 19.47], [-3.59, 3.81, 19.47], [-3.59, 1.27, 19.47], [-3.66, 5.06, 21.26], [-1.72, 1.32, 21.21], [-1.82, 3.88, 21.24], [-1.74, 2.61, 22.93], [-3.62, 3.73, 22.97], [-3.23, 1.2, 23.2], [-3.42, 4.93, 24.82], [-1.53, 0.84, 25.82], [-1.71, 3.56, 24.81], [-14.37, 5.08, 7.13], [-12.57, 1.23, 6.86], [-12.57, 3.86, 6.86], [-12.57, 2.54, 8.52], [-14.37, 3.8, 8.7], [-14.37, 1.27, 8.7], [-0.0, 0.0, 10.57], [-12.57, 1.27, 10.49], [-12.57, 3.82, 10.49], [-12.57, 2.54, 12.28], [0.0, 3.81, 12.28], [0.0, 1.27, 12.28], [0.0, 0.0, 14.08], [-12.57, 1.27, 14.08], [-12.57, 3.81, 14.08], [-12.57, 2.54, 15.88], [0.0, 3.81, 15.88], [0.0, 1.27, 15.88], [0.0, 0.0, 17.67], [-12.57, 1.27, 17.67], [-12.57, 3.81, 17.67], [-12.57, 2.54, 19.47], [0.0, 3.81, 19.47], [0.0, 1.27, 19.47], [-0.0, 5.11, 21.21], [-12.6, 1.26, 21.25], [-12.55, 3.82, 21.21], [-12.57, 2.55, 22.91], [-14.32, 3.8, 22.88], [-14.37, 1.28, 23.25], [-14.36, 4.8, 24.76], [-12.79, 0.81, 25.77], [-12.65, 3.48, 24.84], [-1.38, 4.24, 36.32], [-14.31, 0.04, 34.13], [-1.38, 4.22, 31.76], [-14.33, 0.01, 29.34], [-1.51, 4.21, 27.16], [-4.26, 4.24, 36.32], [-2.81, 0.04, 34.13], [-4.25, 4.22, 31.76], [-2.8, -0.06, 29.5], [-4.5, 4.31, 27.29], [-2.82, 1.7, 36.32], [-1.38, 2.58, 34.13], [-2.81, 1.68, 31.76], [-1.36, 2.54, 29.39], [-2.86, 1.57, 27.25], [-7.13, 4.24, 36.32], [-5.69, 0.04, 34.13], [-7.12, 4.22, 31.76], [-5.55, 0.12, 29.65], [-7.09, 4.88, 27.73], [-5.7, 1.7, 36.32], [-4.25, 2.58, 34.13], [-5.69, 1.68, 31.76], [-4.33, 2.6, 29.37], [-5.65, 1.81, 26.39], [-10.01, 4.24, 36.32], [-8.56, 0.04, 34.13], [-10.0, 4.22, 31.76], [-8.7, 0.17, 29.6], [-9.67, 4.53, 27.14], [-8.57, 1.7, 36.32], [-7.12, 2.58, 34.13], [-8.56, 1.68, 31.76], [-7.12, 2.53, 29.33], [-8.44, 2.08, 26.66], [-12.88, 4.24, 36.32], [-11.44, 0.04, 34.13], [-12.87, 4.22, 31.76], [-11.42, 0.01, 29.42], [-12.78, 4.25, 27.17], [-11.44, 1.7, 36.32], [-10.0, 2.58, 34.13], [-11.44, 1.68, 31.76], [-9.92, 2.68, 29.25], [-11.42, 1.74, 27.1], [-14.32, 1.7, 36.32], [-12.87, 2.58, 34.13], [-14.31, 1.68, 31.76], [-12.89, 2.54, 29.37], [-14.33, 1.7, 27.07]], "largest_force_eV_per_A": 0.051}, "notes_on_the_results": {"warnings": ["The Fermi level has reached r²SCAN's own conduction band, whose carriers hold it back, so the barriers are less sure. The edges are read just behind the relaxed atoms.", "The joined cell has rearranged, moving an atom of O in ZrO₂ by 1.4 Å, and another search could end elsewhere.", "The crystals have begun to react or mix, and the values include that. These atoms have lost at least half of their shortest bonds to their own crystal, and are bonded to the other: 1 O of ZrO₂ (from Zr to Ti)."]}, "run_times": ["structure search with the learned potential PET-MAD and D3 (182 atoms): 753 s on 16 vCPUs (AMD EPYC).", "r²SCAN+rVV10 potentials and edges of a bulk crystal in our DFT code (3 atoms): 3 s on 16 vCPUs (AMD EPYC).", "HSE06 band edges of a bulk crystal in our DFT code (3 atoms): 7 s on 16 vCPUs (Intel Xeon).", "r²SCAN+rVV10 relaxation of a slab in our DFT code, 3 runs (50 to 182 atoms): 140 to 1,554 s each on 16 vCPUs (AMD EPYC, Intel Xeon).", "r²SCAN+rVV10 single point of a slab in our DFT code, 3 runs (50 to 182 atoms): 53 to 336 s each on 16 vCPUs (Intel Xeon)."]}